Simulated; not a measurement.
{"formula": "Sr2C3", "space_group": "Fdd2", "property": "elastic stiffness", "method": {"name": "r²SCAN, from the stresses under strains of about 1% with the atoms relaxed, at 0 K", "program": "dft", "known_error": "In our tests of r²SCAN on semiconductors and insulators without moments, the bulk modulus was typically 6% from the measured one (167 crystals), and the shear modulus 4%, mostly too high (57)."}, "notes": ["The constants are the independent ones, in Voigt's notation, with x along a and y in the plane of a and b.", "The remaining notes are on the crystal's structure and ground state.", "The gap in r²SCAN is typically 20 to 30% too narrow, by our tests."], "values": {"bulk_modulus_GPa": null, "shear_modulus_GPa": null, "young_modulus_GPa": null, "poisson_ratio": null, "elastically_stable": false, "elastic_constants_GPa": {"C11": 115, "C12": 64.8, "C13": 16.2, "C22": 101, "C23": 32.7, "C33": 92.8, "C44": -3.4, "C55": 13.8, "C66": 45.8}, "density_g_per_cm3": 3.72}, "structure": {"cell": {"a": 10.447, "b": 17.592, "c": 4.109}, "sites": [["Sr", "16b", 0.1092, 0.1886, 0], ["C", "8a", 0, 0, 0.2448], ["C", "16b", 0.1037, 0.0438, 0.2431]], "relaxed_in": "r²SCAN", "starting_structure": "a guess, made by putting other elements into another crystal's structure, and relaxing or resizing it with learned potentials"}, "ground_state": {"method": "r²SCAN", "program": "dft", "energy_above_hull_meV_per_atom": 22, "magnetic_order": "none"}, "notes_on_the_results": {"notes": ["The crystal is mechanically unstable, and has no moduli: the strain ε₄ lowers its energy.", "The remaining notes are on the crystal's structure and ground state.", "The crystal lies 22 meV per atom above another structure of this formula, one from our own calculations in space group C2/m."]}, "run_times": {"this_property": ["r²SCAN relaxation in a fixed cell for the elastic constants, 7 runs (10 atoms, 160 k-points): from 7 s (2 steps) to 18 s (5 steps) on 16 vCPUs (AMD EPYC), summing to 1.7 min."]}}